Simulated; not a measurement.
{"reaction": "CH3CH2SH + Si(OCH3)(OSiH3)3 → Si(OH)(OSiH3)3 + CH3CH2SCH3", "site": "Si(OCH3)(OSiH3)3 stands for a methoxy group. The surface is silica.", "what": "Exchange. It breaks H–S and C–O, and makes H–O and C–S.", "about": "In area-selective deposition, unwanted growth often starts at a few sites or flaws of the surface that should stay bare. This is one first reaction at such a site, of a precursor, a fragment of one, an inhibitor, a co-reactant or a by-product. The second reactant is a small molecule that stands for one site of a surface, and its other groups only cap the bonds that would go on into the solid. It's free in the gas, so it lacks the solid's stiffness, crowding and neighbouring sites, and a cap that bends round and binds can set a value or a trend. Each molecule is taken as a monomer, though some dimerise, as many of Al's do. The entropies and rates are those of two free molecules, so they don't give a chance of sticking to a surface. The reaction was listed by rule, so the same pair may react faster in another way, and its molecules may never have been made. A complex may be held by a cap, and needn't be the lowest. Formulas show which atoms were joined at the start, and no multiple bonds.", "method": {"program": "PySCF 2.15.1, in Gaussian basis sets with density fitting. Elements beyond Kr have scalar-relativistic core potentials, and lighter ones no relativity.", "search": "The learned potential OrbMol-v2 searched each molecule's shapes, conformers and spins. It sought the path from random guesses with the bonds half made, and by drawing the free molecules together, and followed each saddle down on both sides. Isomers of one complex are taken to interconvert freely.", "structures": "The lowest few forms of each molecule and the lowest path's saddles were relaxed in ωB97X-D3(BJ), in def2-TZVP with def2-SVP on C and H. So were that path's intermediates, and the reactants' complex and the deepest one where the potential binds them by over 34 kJ/mol, in one whole spin. That functional also gave the harmonic vibrations (by finite differences), the dipoles, the Mayer bond orders and the Hirshfeld charges, whose free atoms are spherical, spin-restricted Hartree–Fock ones.", "energies": "Single points on those structures in def2-TZVPD, with no counterpoise correction. ωB97M-V is the main method, and each molecule has the spin that is lowest in it. Open shells are unrestricted, and so is a singlet saddle, pair's complex or molecule with a partly filled d shell, where ωB97X-D3(BJ) finds that lower. Those states were tested for stability only in that functional, from which the others start. The d⁰ molecules of Cr, Ru and Os were tested too, unless a doubt says otherwise, but are taken as open shells only where all four functionals prefer that by 8 kJ/mol or more, since exact exchange favours it. Other singlet molecules are restricted and untested. r²SCAN has no exact exchange, and usually puts barriers too low. Spin–orbit coupling is left out, but for the levels of free O, OH and halogen atoms, which are from separate first-order PBE0 runs in our DFT code.", "CCSD(T)": "On restricted Hartree–Fock orbitals with a frozen core, in def2-TZVPP, plus MP2's change on going to def2-QZVPP. It isn't extrapolated to a complete basis. Transition metals' outer s and p shells, and the d shells of Ga to Br and In to I, are correlated in these valence bases with no counterpoise correction, which overbinds their saddles and complexes (by up to 26 kJ/mol, or 39%, in a few tests in MP2).", "thermal_terms": "Ideal gases at 1 bar, of rigid rotors with unscaled harmonic vibrations, each in one conformer. The entropy of modes under about 100 cm⁻¹ is damped by Grimme's formula. All the methods share these terms.", "rates": "Transition-state theory from the free reactants over each saddle, with Eckart's tunnelling. That is in series with their meeting, as hard spheres 5 Å across, and with the products' parting, by detailed balance with such a meeting (or for a single product, with its falling apart at kT/h). They're forward rates, in the limit of high pressure, with any complex in a steady state. An error of 10 kJ/mol changes one eightfold at 300 °C. The shared entropies' error can be tenfold too, and isn't in the spread."}, "known_errors": ["Against measurements on small molecules, ωB97M-V missed three of our five marks. Its reaction enthalpies are off by 7 kJ/mol on average (8%) in 27 cases with no transition metal, which passed, and by 20 (24%) in 14 with one, which missed. Its 16 rates of abstraction are off threefold on average, which passed. Its 12 other rates are off twentyfold, and their changes between like cases by 106%, which missed. The worst are its only two of transition metals: Ti(NMe2)4 with NH3 is ten million times too slow, for no known reason, and Fe(CO)4 with H2, which changes spin, 20,000 times too fast. Its 20 activation energies are off by 7 kJ/mol (42%), which missed. In that order CCSD(T), which lacks that Ti case, is off by 6%, 16%, elevenfold, eightfold and 21%. Four more cases have no calculated rate. Nearly all the rates are of silanes and germanes, and none is of Mo, W, Ru, Rh or Ir, nor of an exchange between centres, a silylation, an addition to an oxo or a transfer of O.", "In 47 random cases with a rate, most of them small, a separate search from other random starts gave one over ten times higher in 1 (2%), by 300,000 times, and over ten times lower in 2.", "DFT refines only the potential's lowest saddle for a stage, unless that fails. ", "No site's model was checked against a measurement on a surface. So a small difference between two sites may be chance."], "molecules": {"CH3CH2SH": {"spin": "singlet", "reacting_bonds": ["H–S 1.34 Å, order 0.97"], "dipole_D": 1.69, "symmetry_number": 1}, "Si(OCH3)(OSiH3)3": {"spin": "singlet", "reacting_bonds": ["C–O 1.42 Å, order 0.87"], "charges_e": ["C -0.02"], "dipole_D": 1.13, "symmetry_number": 1}, "Si(OH)(OSiH3)3": {"spin": "singlet", "reacting_bonds": ["H–O 0.96 Å, order 0.93"], "dipole_D": 0.85, "symmetry_number": 1}, "CH3CH2SCH3": {"spin": "singlet", "reacting_bonds": ["C–S 1.80 Å, order 1.03"], "charges_e": ["C -0.13"], "dipole_D": 1.68, "symmetry_number": 1}}, "reaction_enthalpy_at_298_K_kJ_mol": {"ωB97M-V": -43.6, "PW6B95-D3(BJ)": -42.2, "PBE0-D3(BJ)": -45.7, "r²SCAN-D4": -44.7, "CCSD(T)": -47.0, "range": "4.8 kJ/mol, 11% of their mean size", "signs": "agree"}, "of_which_zero_point_kJ_mol": 2.5, "reaction_entropy_at_298_K_J_mol_K": -0.1, "ωB97M-V_reaction_free_energy_at_1_bar_kJ_mol": {"100 °C": -43.9, "200 °C": -44.5, "300 °C": -45.3, "400 °C": -46.2}, "paths": [{"whole_spin": "singlet", "tries": 272, "path": "The lowest found. A lower one may exist.", "stages": [{"saddle_between": "the reactants' complex and the products' complex, by descents on the potential, whose saddle is like this one", "imaginary_mode_cm-1": "736i", "enthalpy_over_the_free_reactants_at_298_K_kJ_mol": {"ωB97M-V": 282.2, "PW6B95-D3(BJ)": 266.7, "PBE0-D3(BJ)": 263.2, "r²SCAN-D4": 242.8, "range": "39.4 kJ/mol, 15% of their mean size", "signs": "agree"}, "of_which_zero_point_kJ_mol": -3.2, "entropy_at_298_K_J_mol_K": -198.4, "parting": ["H–S 1.83 Å, order 0.36", "C–O 2.05 Å, order 0.31"], "forming": ["H–O 1.05 Å, order 0.66", "C–S 2.66 Å, order 0.53"], "charge_on_the_first_reactants_atoms_e": -0.13, "structure_Å": "C 0.00 0.00 0.00; H 0.14 -0.60 -0.92; H -1.07 -0.04 0.25; H 0.57 -0.49 0.81; C 0.46 1.44 -0.20; H 0.33 2.01 0.73; H 1.54 1.47 -0.42; S -0.45 2.32 -1.50; H -0.06 1.28 -2.95; C 1.59 2.73 -3.16; H 0.99 3.63 -3.29; H 2.17 2.42 -4.03; H 2.07 2.59 -2.19; O 0.56 1.05 -3.76; Si 1.40 -0.37 -3.72; O 0.38 -1.60 -3.49; Si -1.22 -1.99 -3.57; H -1.38 -3.11 -4.52; H -1.68 -2.40 -2.23; H -1.99 -0.81 -4.04; O 2.18 -0.50 -5.13; Si 1.68 -0.63 -6.69; H 2.56 -1.60 -7.39; H 0.27 -1.12 -6.72; H 1.76 0.69 -7.35; O 2.49 -0.32 -2.53; Si 3.16 -1.29 -1.38; H 3.38 -0.48 -0.16; H 4.46 -1.80 -1.88; H 2.26 -2.43 -1.08"}], "lowest_complexes_found": [{"what": "the products' complex", "enthalpy_over_the_free_reactants_at_298_K_kJ_mol": {"ωB97M-V": -77.9, "PW6B95-D3(BJ)": -78.0, "PBE0-D3(BJ)": -84.8, "r²SCAN-D4": -81.8, "range": "6.9 kJ/mol, 9% of their mean size", "signs": "agree"}, "entropy_at_298_K_J_mol_K": -186.5, "parting": ["H–S 2.25 Å, order 0.14", "C–O 3.71 Å, order 0.00"], "forming": ["H–O 0.98 Å, order 0.86", "C–S 1.80 Å, order 1.02"], "charge_on_the_first_reactants_atoms_e": 0.21}]}], "rates": {"°C": [100, 200, 300, 400], "log10_rate_constant_cm3_per_molecule_and_s": {"ωB97M-V": [-56.2, -47.7, -42.2, -38.2], "PW6B95-D3(BJ)": [-54.0, -46.0, -40.8, -37.0], "PBE0-D3(BJ)": [-53.5, -45.6, -40.4, -36.8], "r²SCAN-D4": [-50.7, -43.4, -38.6, -35.2], "range": [5.5, 4.3, 3.6, 3.0]}, "ωB97M-V_log10_chance_per_collision": [-46.7, -38.3, -32.8, -28.9], "ωB97M-V_limited_at_300_°C_by": "a saddle", "ωB97M-V_tunnelling_factor_at_the_highest_saddle": [1.4, 1.2, 1.2, 1.1]}, "run_times": ["search over shapes, conformers and spins, with the learned potential OrbMol-v2, 4 runs (9 to 21 atoms): 21 to 102 s each on 4 vCPUs (AMD EPYC).", "ωB97X-D3(BJ) relaxations and vibrations, and single points in four functionals, in PySCF, 2 runs (9 to 12 atoms): 141 to 223 s each on 4 vCPUs (AMD EPYC).", "ωB97X-D3(BJ) relaxations and vibrations, and single points in four functionals, in PySCF, 2 runs (18 to 21 atoms): 841 to 1,387 s each on 16 vCPUs (AMD EPYC).", "search for a reaction's path, with the learned potential OrbMol-v2, 2 runs (30 atoms): 2,187 to 2,755 s each on 16 vCPUs (AMD EPYC).", "ωB97X-D3(BJ) saddle search and vibrations, and single points in four functionals, in PySCF (30 atoms): 2,327 s on 32 vCPUs (AMD EPYC).", "ωB97X-D3(BJ) relaxation of a complex, its vibrations, and single points in four functionals, in PySCF (30 atoms): 1,741 s on 32 vCPUs (AMD EPYC).", "CCSD(T) in a triple-zeta basis, and MP2 in that and a quadruple-zeta one, in PySCF (9 atoms): 85 s on 4 vCPUs (AMD EPYC).", "CCSD(T) in a triple-zeta basis, and MP2 in that and a quadruple-zeta one, in PySCF, 2 runs (18 to 21 atoms): 2,773 to 4,379 s each on 32 vCPUs (AMD EPYC, Intel Xeon).", "CCSD(T) in a triple-zeta basis, and MP2 in that and a quadruple-zeta one, in PySCF (12 atoms): 237 s on 8 vCPUs (AMD EPYC)."]}